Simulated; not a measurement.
{"capacitor": "A film of polar (Pca2₁) Hf₀.₅Zr₀.₅O₂ (001), 8 cation planes thick, at the polar bulk's lattice, between Ti-ended TiN(111) electrodes, polarised upwards, with one added H atom between cation planes 5 and 6", "model": "It's a periodic stack at 0 K, which starts as one domain with abrupt, coherent interfaces, though the search may move their outermost anions. One slab of the electrode joins the film's top to the next image's bottom, which shorts the capacitor. The cell's area is 79.2 Å², each plane has 6 of the film's cations, and the electrodes are strained onto it. The alloy is one ordered arrangement, with the same composition in every layer, so its gap can differ from a random alloy's. Unless a change is named, the film starts stoichiometric, with each face ending in half of a plane of O, one for each outermost cation. Polarisation is counted from the cubic fluorite's, with every O kept between its two planes of cations.", "method": "Plane-wave PAW DFT in VASP 6.6.1 at 520 eV, with 2 irreducible k-points, Gaussian smearing of 0.15 eV and no spin. For each face the learned potential PET-MAD proposed structures, from a basin-hopping search of the registry and the outermost atoms' places, at one orientation of the electrode. Where it found several low ones, they were ranked by three DFT steps each, in a film of 6 cation planes whose middle was held as in the bulk. The whole stack's atoms and its third cell vector were then relaxed in r²SCAN+rVV10, with PET-MAD proposing the steps. Every other method is a single point on that structure. In that relaxed stack PET-MAD tried 24 places for the atom. After three DFT steps its best starts had 0.00 eV and 1.90 eV over the one that was relaxed in r²SCAN+rVV10, as a neutral cell. The defect repeats every 79 Å² (1.3×10¹⁴ cm⁻²), with its nearest image 5.2 Å away. A defect can trade electrons with the electrodes, and a charged one is then a sheet of charge, which can cost more than a dilute one would. The H comes from H₂ at 0 K, with no zero-point energy or correction of the molecule's binding. Where atoms took each other's sites, the defect is given where it ended. The bands' shifts are those of the electrostatic potential at the cations. A barrier is the distance from the Fermi level to the film's band edge, extrapolated to its outermost cations along the straight line of the electrostatic potential at its middle's atoms, whose slope is the field. In a polar (001) fluorite that line is fitted with a tail from each face, which falls to 31% a plane, so its field is the one that the middle would have without the faces' distortions. r²SCAN+rVV10's edges are those of a crystal that repeats the film's middle, on a Γ-centred mesh and without spin–orbit coupling. A layer's offset is null where it lacks a fifth or more of the bulk's anions.", "known_errors": "These energies have no measured values to be checked against. Faces of nearly the same energy can have very different barriers, and the search can miss a lower one. Between HfO₂, Hf₀.₅Zr₀.₅O₂ and ZrO₂ on one electrode, beyond the usual shift between those films, 30% of the barriers differed by over 0.25 eV (14% of their mean), and the worst by 2.5 eV, which can reverse the change on switching. So such a difference may come from the face that was found, and not from the film or electrode.", "numerical_checks": "The relaxation took 10 DFT points, and left a largest force of 0.029 eV/Å. A single point with spin ended with moments of up to 0.29 µB, on Ti, and an energy 0.115 eV a cell lower.", "the_film's_bulk": {"lattice": "stress-free", "atoms_in_its_cell": 12, "that_cell's_r²SCAN+rVV10_edges_A": [5.245, 5.035, 5.057], "angles_deg": [90.0, 90.0, 90.0], "gaps_eV": {"r²SCAN+rVV10": 4.59, "PBEsol": 4.03, "LDA": 3.97, "RPBE": 4.14, "TASK": 5.33, "HSE06": 5.75}, "the_polar_phase's_r²SCAN+rVV10_polarisation_across_the_film_uC_per_cm2": 54.7, "its_PBEsol_optical_permittivity": 5.22}, "the_electrodes": {"crystal": "rock-salt TiN", "face": "Ti-ended TiN(111)", "r²SCAN+rVV10_bulk_a_b_c_A": [4.222, 4.222, 4.222], "principal_strains_to_fit_the_film_percent": [1.4, 1.2], "atomic_planes": 7, "atoms_in_its_first_plane": {"Ti": 10}}, "energy_to_make_it_eV": {"r²SCAN+rVV10": -0.04, "PBEsol": -0.02, "LDA": -0.13, "RPBE": 0.25, "the_methods_agree_in_sign": "no", "PBEsol_on_a_finer_k-mesh": -0.02, "r²SCAN+rVV10_with_spin": -0.05}, "without_the_defect": {"outcome": "It stays polar, with 90% of the bulk's polarisation across its middle, though at a face it became distorted.", "r²SCAN+rVV10_barriers_at_the_bottom_and_top_eV": {"for_electrons": [0.93, 0.39], "for_holes": [3.65, 4.19]}, "r²SCAN+rVV10_upward_field_MV_per_cm": -3.1}, "r²SCAN+rVV10_surroundings": {"the_moved_or_added_atom": {"height_above_the_bottom_cation_plane_A": 12.1, "its_nearest_atoms_A": "Hf 2.00; Hf 2.12; O 2.13; Zr 2.20; O 2.26; O 2.29; O 2.34; O 2.42", "Bader_charge_e": -0.55}, "electrons_that_the_electrode's_own_atoms_gain_at_the_bottom_and_top_by_Bader": [-0.04, -0.03], "cation_planes_from_the_bottom": {"height_A": [0.0, 2.49, 5.02, 7.55, 10.08, 12.58, 15.11, 17.43], "cations'_offset_above_their_layer's_anions_A": [null, 0.27, 0.28, 0.29, 0.29, 0.23, 0.14, null], "that_offset_in_the_bulk_A": [0.29, 0.29, 0.29, 0.29, 0.29, 0.29, 0.29, 0.29], "states_at_the_Fermi_level_per_eV_and_cation": [0.23, 0.012, 0.0015, 0.00017, 0.00049, 0.0077, 0.04, 0.28], "cations'_mean_Bader_charge_e": [2.21, 2.67, 2.67, 2.67, 2.66, 2.64, 2.55, 2.0], "that_offset_without_the_defect_A": [null, 0.25, 0.26, 0.26, 0.26, 0.26, 0.18, null], "the_defect's_shift_of_the_bands_against_the_Fermi_level_eV": [0.02, 0.1, 0.17, 0.23, 0.28, 0.13, 0.13, 0.06]}}, "r²SCAN+rVV10_structure": {"formula": "O96Hf24Zr24Ti40N30H1", "cell_A": [[5.245, 0.0, 0.0], [0.005, 15.105, 0.0], [0.904, -7.571, 29.947]], "only_these_atoms_are_printed": "those within 4.5 Å of the defect", "atoms_x_y_z_A": "O 4.62 0.84 8.23; O 3.94 13.59 8.84; O 1.29 14.00 8.86; Zr 2.50 2.53 10.01; Zr 2.53 12.60 10.09; Hf 5.11 14.96 10.16; O 0.67 1.68 10.53; O 3.25 0.76 10.67; O 0.80 11.56 10.83; O 4.04 3.48 11.27; O 1.40 3.89 11.34; O 4.05 13.44 11.36; O 1.48 13.93 11.37; H 4.98 0.35 12.10; Hf 0.15 2.39 12.48; Hf 0.28 12.61 12.61; Zr 2.93 14.90 12.63; O 1.89 1.48 13.10; O 3.92 3.59 13.73; O 1.30 3.74 13.86; O 1.24 13.98 13.87; O 4.03 13.52 13.90; O 4.33 1.21 13.93; Zr 2.65 2.24 14.94; Hf 4.86 14.90 15.29; O 1.04 1.20 16.03"}, "run_times": ["r²SCAN+rVV10 relaxation of the film's bulk crystal in VASP (12 atoms): 974 s on 32 vCPUs (AMD EPYC).", "r²SCAN+rVV10, PBEsol, LDA, RPBE, TASK band edges of the film's bulk crystal in VASP (12 atoms): 110 s on 32 vCPUs (AMD EPYC).", "HSE06 band edges of the film's bulk crystal in VASP (12 atoms): 2,856 s on 32 vCPUs (AMD EPYC).", "r²SCAN+rVV10 Berry phases and PBEsol optical permittivity of the film's bulk crystal in VASP (12 atoms): 1,084 s on 32 vCPUs (AMD EPYC).", "r²SCAN+rVV10 relaxation of an electrode's bulk crystal in VASP (8 atoms): 752 s on 16 vCPUs (AMD EPYC).", "r²SCAN+rVV10 relaxation and single points of a molecule in VASP (2 atoms): 117 s on 16 vCPUs (AMD EPYC).", "search for an interface's structure with the learned potential PET-MAD, 2 runs (142 atoms): 795 to 835 s each on 32 vCPUs (AMD EPYC).", "first relaxation of a capacitor with the learned potential PET-MAD, 8 runs (178 to 214 atoms): 18 to 47 s each on 8 vCPUs (AMD EPYC, Intel Xeon).", "r²SCAN+rVV10 relaxation of a capacitor in VASP, with steps from PET-MAD, 12 runs (178 to 215 atoms): 3,230 to 9,263 s each on 32 vCPUs (AMD EPYC, Intel Xeon).", "search for a defect's site with the learned potential PET-MAD (214 atoms): 113 s on 32 vCPUs (Intel Xeon).", "r²SCAN+rVV10 single point of a capacitor in VASP, with Bader charges by critic2, 2 runs (214 to 215 atoms): 2,504 to 3,454 s each on 32 vCPUs (AMD EPYC).", "PBEsol, LDA, RPBE single points of a capacitor in VASP, 2 runs (214 to 215 atoms): 2,857 to 4,557 s each on 32 vCPUs (AMD EPYC, Intel Xeon).", "PBEsol single point of a capacitor in VASP, 2 runs (214 to 215 atoms): 3,536 to 3,796 s each on 32 vCPUs (AMD EPYC).", "r²SCAN+rVV10 single point of a capacitor with spin in VASP, 2 runs (214 to 215 atoms): 4,589 to 5,934 s each on 32 vCPUs (AMD EPYC).", "TASK single point of a capacitor in VASP (214 atoms): 1,863 s on 32 vCPUs (AMD EPYC).", "r²SCAN+rVV10 band edges and Berry phase of a crystal that repeats the film's middle in VASP (12 atoms): 80 s on 32 vCPUs (AMD EPYC)."]}